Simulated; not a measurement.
{"formula": "Ba6SbPo2I3", "space_group": "C2/m", "property": "orbital make-up of the electronic states", "method": {"name": "r²SCAN+rVV10, with Löwdin's projections of the states", "program": "our DFT code", "known_error": "In our tests on 61 crystals, our DFT code and VASP agreed within 0.05 eV on a centre and 1 point on a share nine times in ten, but another choice of orbitals often changes a share by 10 to 60% of itself, and typically moves a centre by 0.1 eV, or by 0.3 for an early metal's d and 0.7 for a metal's p."}, "notes": ["Our DFT code projects the states on free atoms' orbitals, made orthogonal by Löwdin's method, and our own script averages over energy, so counts and shares are approximate.", "A shell's centre is the mean energy of the middle 80% of its filled states, over all its element's atoms, and its marks are the means around their 10% and 90% points. Its count includes its share of the bonds, so a formally empty shell has one too.", "Energies are from the Fermi level, and states are counted down to −17 eV. A shell may have gaps between its marks, so its centre is a mean and needn't be a level. Weight in a distant band can pull a mark far out, and the centre too.", "Densities of states are of both spins, and are converged to about 5%, except beside narrow peaks and in dips. Those at the Fermi level are averaged over about 0.1 eV, so beside a steep edge they take in its tail.", "The rest of the states lies in shells that aren't named, such as most elements' outer s, or in no orbital, as between the atoms. Most metals' empty p shells aren't projected on, so their neighbours' counts and shares take in part of that weight.", "The empty d shell of Ba is projected on for the shares, and not for the counts.", "The d shell of Ba is wide enough to take in part of the neighbours' states, so its weight at the Fermi level can be too high.", "These states are calculated without spin–orbit coupling, which would split Ba 5p, I 5p, Po 6p and Sb 5p.", "The remaining notes are on the crystal's structure and ground state.", "Nearly all the compounds of Po from which the hull is built are copies of like elements' compounds, so a missing competing phase is likelier than usual."], "values": {"filled_shells": {"Ba 5p": {"electrons_per_atom": 6.0, "centre_eV": -15.05, "lower_mark_eV": -15.5, "upper_mark_eV": -14.6}, "Sb 5s": {"electrons_per_atom": 1.8, "centre_eV": -8.97, "lower_mark_eV": -9.5, "upper_mark_eV": -9.0}, "Sb 5p": {"electrons_per_atom": 5.0, "centre_eV": -2.14, "lower_mark_eV": -2.6, "upper_mark_eV": -2.1}, "Po 6p": {"electrons_per_atom": 5.4, "centre_eV": -3.38, "lower_mark_eV": -3.8, "upper_mark_eV": -3.1}, "I 5p": {"electrons_per_atom": 5.7, "centre_eV": -5.55, "lower_mark_eV": -5.9, "upper_mark_eV": -5.3}}, "states_at_the_fermi_level_per_eV_per_atom": 0.37, "mean_states_per_eV_per_atom_in_ranges_from_the_fermi_level": {"−1.5 to 0 eV": 0.11, "−0.3 to 0 eV": 0.32, "0 to 0.3 eV": 0.52, "0 to 1.5 eV": 0.77}, "shares_at_the_fermi_level_percent": {"Ba 5d": 88, "I 5p": 2, "Po 6p": 2, "Sb 5p": 1, "the rest": 7}, "states_at_the_fermi_level_per_eV_per_atom_of_its_element": {"Ba 5d": 0.66, "Sb 5s": 0.001, "Sb 5p": 0.05, "Po 6p": 0.036, "I 5p": 0.029}}, "structure": {"cell": {"a": 8.713, "b": 15.079, "c": 8.527, "beta": 109.89}, "sites": [["Ba", "4i", 0.2446, 0, 0.7634], ["Ba", "8j", 0.2398, 0.162, 0.2342], ["Sb", "2a", 0, 0, 0], ["Po", "4g", 0, 0.3339, 0], ["I", "2d", 0, 0.5, 0.5], ["I", "4h", 0, 0.1701, 0.5]], "relaxed_in": "r²SCAN+rVV10", "starting_structure": "a guess, made by putting other elements into another crystal's structure, with its cell estimated from like compounds, by learned potentials and a fit to DFT's volumes"}, "ground_state": {"method": "r²SCAN+rVV10", "program": "our DFT code", "energy_above_hull_meV_per_atom": 0, "magnetic_order": "none"}, "notes_on_the_results": {"notes": ["Within 1.5 eV of the Fermi level the density of states, per eV and atom and averaged over about 0.1 eV, is highest (1.08) at the upper end of that range. Unaveraged, it is under 0.002, as in a gap or a very light band, from about −2.00 to −0.75 eV."]}, "run_times": {"this_property": ["Our DFT code, r²SCAN+rVV10 single point with density of states, 2 runs (12 atoms, 5×5×5 k-mesh, 648-point k-mesh for the density of states): 2.4 to 3.2 min each on 16 vCPUs (Intel Xeon).", "Of these, the runs added for the analysis of the shells (methods run: r²SCAN+rVV10) used 51 vCPU-minutes.", "Of these, the runs added for the analysis of the Fermi level (methods run: r²SCAN+rVV10) used 38 vCPU-minutes.", "A calculation may also rest on runs that weren't added for it."]}}